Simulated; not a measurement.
{"reaction": "WBr5 + AlH(CH3)2 → WHBr4 + Al(CH3)2Br", "what": "Exchange of ligands in the gas: Br on W changes places with H on the Al of AlH(CH3)2.", "about": "One reaction of two uncharged molecules in the gas. The first is a precursor for atomic layer or chemical vapour deposition, a fragment of one or the product of its earlier exchanges, and the other a co-reactant, etchant, by-product or radical that it may meet. Such reactions run where doses overlap, and are only analogues of those on a surface. The reaction was listed by rule, so the same pair may react faster in another way, and its molecules may never have been made. Each is taken as a monomer, though some, such as BH3 and many of Al's, dimerise. Formulas show which atoms are joined, and no multiple bonds.", "method": {"program": "PySCF 2.15.1, in Gaussian basis sets with density fitting. Elements beyond Kr have scalar-relativistic core potentials, and lighter ones no relativity.", "search": "The learned potential OrbMol-v2 searched each molecule's shapes, conformers and spins. It sought the path from random guesses with the bonds half made, and by drawing the free molecules together, and followed each saddle down on both sides. Isomers of one complex are taken to interconvert freely.", "structures": "The lowest few forms of each molecule and the lowest path's saddles were relaxed in ωB97X-D3(BJ), in def2-TZVP with def2-SVP on C and H. So were that path's intermediates, and the reactants' complex and the deepest one where the potential binds them by over 34 kJ/mol, in one whole spin. That functional also gave the harmonic vibrations (by finite differences), the dipoles, the Mayer bond orders and the Hirshfeld charges, whose free atoms are spherical, spin-restricted Hartree–Fock ones. A structure that is marked as repeated is ωB97X-V's instead, as are its vibrations.", "energies": "Single points on those structures in def2-TZVPD, with no counterpoise correction. ωB97M-V is the main method, and each molecule has the spin that is lowest in it. Open shells are unrestricted, and so is a singlet saddle, pair's complex or molecule with a partly filled d shell, where ωB97X-D3(BJ) finds that lower. Those states were tested for stability only in that functional, from which the others start. The d⁰ molecules of Cr, Ru and Os were tested too, unless a doubt says otherwise, but are taken as open shells only where all four functionals prefer that by 8 kJ/mol or more, since exact exchange favours it. Other singlet molecules are restricted and untested. r²SCAN has no exact exchange, and usually puts barriers too low. Spin–orbit coupling is left out, but for the levels of free O, OH and halogen atoms, which are from separate first-order PBE0 runs in our DFT code.", "CCSD(T)": "On restricted Hartree–Fock orbitals with a frozen core, in def2-TZVPP, plus MP2's change on going to def2-QZVPP. It isn't extrapolated to a complete basis. Transition metals' outer s and p shells, and the d shells of Ga to Br and In to I, are correlated in these valence bases with no counterpoise correction, which overbinds their saddles and complexes (by up to 26 kJ/mol, or 39%, in a few tests in MP2).", "thermal_terms": "Ideal gases at 1 bar, of rigid rotors with unscaled harmonic vibrations, each in one conformer. The entropy of modes under about 100 cm⁻¹ is damped by Grimme's formula. All the methods share these terms.", "rates": "Transition-state theory from the free reactants over each saddle, with Eckart's tunnelling. That is in series with their meeting, as hard spheres 5 Å across, and with the products' parting, by detailed balance with such a meeting (or for a single product, with its falling apart at kT/h). They're forward rates, in the limit of high pressure, with any complex in a steady state. An error of 10 kJ/mol changes one eightfold at 300 °C. The shared entropies' error can be tenfold too, and isn't in the spread."}, "known_errors": ["Against measurements on small molecules, ωB97M-V missed three of our five marks. Its reaction enthalpies are off by 7 kJ/mol on average (8%) in 27 cases with no transition metal, which passed, and by 20 (24%) in 14 with one, which missed. Its 16 rates of abstraction are off threefold on average, which passed. Its 12 other rates are off twentyfold, and their changes between like cases by 106%, which missed. The worst are its only two of transition metals: Ti(NMe2)4 with NH3 is ten million times too slow, for no known reason, and Fe(CO)4 with H2, which changes spin, 20,000 times too fast. Its 20 activation energies are off by 7 kJ/mol (42%), which missed. In that order CCSD(T), which lacks that Ti case, is off by 6%, 16%, elevenfold, eightfold and 21%. Four more cases have no calculated rate. Nearly all the rates are of silanes and germanes, and none is of Mo, W, Ru, Rh or Ir, nor of an exchange between centres, a silylation, an addition to an oxo or a transfer of O.", "In 47 random cases with a rate, most of them small, a separate search from other random starts gave one over ten times higher in 1 (2%), by 300,000 times, and over ten times lower in 2.", "DFT refines only the potential's lowest saddle for a stage, unless that fails. "], "molecules": {"WBr5": {"spin": "doublet", "reacting_bonds": ["W–Br 2.39 Å, order 1.20"], "charges_e": ["W +0.39"], "dipole_D": 1.19, "symmetry_number": 2}, "AlH(CH3)2": {"spin": "singlet", "reacting_bonds": ["Al–H 1.59 Å, order 0.94"], "charges_e": ["Al +0.55"], "dipole_D": 0.75, "symmetry_number": 2}, "WHBr4": {"spin": "doublet", "reacting_bonds": ["W–H 1.67 Å, order 0.91"], "charges_e": ["W +0.38"], "dipole_D": 0.37, "symmetry_number": 2}, "Al(CH3)2Br": {"spin": "singlet", "reacting_bonds": ["Al–Br 2.27 Å, order 1.12"], "charges_e": ["Al +0.55"], "dipole_D": 2.3, "symmetry_number": 2}}, "reaction_enthalpy_at_298_K_kJ_mol": {"ωB97M-V": -101.6, "PW6B95-D3(BJ)": -88.5, "PBE0-D3(BJ)": -94.5, "r²SCAN-D4": -93.4, "CCSD(T)": -92.8, "range": "13.1 kJ/mol, 14% of their mean size", "signs": "agree"}, "of_which_zero_point_kJ_mol": 6.1, "reaction_entropy_at_298_K_J_mol_K": 9.8, "ωB97M-V_reaction_free_energy_at_1_bar_kJ_mol": {"100 °C": -105.1, "200 °C": -105.7, "300 °C": -106.2, "400 °C": -106.7}, "paths": [{"whole_spin": "doublet", "tries": 64, "path": "The lowest found. A lower one may exist.", "stages": [{"no_barrier": "On the potential the free reactants can fall together into the products' complex with no barrier. ωB97X-D3(BJ) single points at 26 places on that approach, from +4 to -217 kJ/mol over those molecules in their lowest spins, show none over 4 kJ/mol, though one between two of them wouldn't show, and that functional and basis tend to bind more than ωB97M-V does."}], "lowest_complexes_found": [{"what": "the products' complex", "enthalpy_over_the_free_reactants_at_298_K_kJ_mol": {"ωB97M-V": -188.7, "PW6B95-D3(BJ)": -179.2, "PBE0-D3(BJ)": -181.3, "r²SCAN-D4": -166.0, "range": "22.7 kJ/mol, 13% of their mean size", "signs": "agree"}, "entropy_at_298_K_J_mol_K": -180.4, "parting": ["W–Br 2.62 Å, order 0.63", "Al–H 3.25 Å, order 0.00"], "forming": ["W–H 1.69 Å, order 0.91", "Al–Br 2.45 Å, order 0.59"], "other_bonds_between_the_two": ["Br–Al 2.45 Å, order 0.58"], "charge_on_the_first_reactants_atoms_e": 0.03, "spin_on_them": 1.0}]}], "rates": {"no_saddle": "The methods enter only by the reaction's free energy, so their agreement says nothing of the rate's error.", "°C": [100, 200, 300, 400], "log10_rate_constant_cm3_per_molecule_and_s": {"hard spheres": [-9.5, -9.5, -9.4, -9.4]}, "ωB97M-V_log10_chance_per_collision": [0.0, 0.0, 0.0, 0.0], "ωB97M-V_limited_at_300_°C_by": "the reactants' meeting, so this is only a ceiling, and the need to line up can make the real rate far lower"}, "doubts": ["An open 5d shell has strong spin–orbit coupling, which is left out, and can move these energies by tens of kJ/mol."], "run_times": ["search over shapes, conformers and spins, with the learned potential OrbMol-v2, 4 runs (6 to 10 atoms): 15 to 22 s each on 4 vCPUs (AMD EPYC, Intel Xeon).", "ωB97X-D3(BJ) relaxations and vibrations, and single points in four functionals, in PySCF, 2 runs (6 atoms): 2,672 to 6,955 s each on 16 vCPUs (AMD EPYC, Intel Xeon).", "ωB97X-D3(BJ) relaxations and vibrations, and single points in four functionals, in PySCF, 2 runs (10 atoms): 106 to 243 s each on 4 vCPUs (AMD EPYC).", "search for a reaction's path, with the learned potential OrbMol-v2 (16 atoms): 466 s on 16 vCPUs (AMD EPYC).", "ωB97X-D3(BJ) single points along a path, in PySCF (16 atoms): 8,186 s on 16 vCPUs (AMD EPYC).", "ωB97X-D3(BJ) relaxation of a complex, its vibrations, and single points in four functionals, in PySCF, 2 runs (16 atoms): 9,730 to 11,243 s each on 16 vCPUs (AMD EPYC).", "ωB97X-V relaxation of a complex, its vibrations, and single points in four functionals, in PySCF (16 atoms): 13,078 s on 32 vCPUs (AMD EPYC).", "CCSD(T) in a triple-zeta basis, and MP2 in that and a quadruple-zeta one, in PySCF, 2 runs (6 atoms): 5,415 to 10,660 s each on 32 vCPUs (AMD EPYC, Intel Xeon).", "CCSD(T) in a triple-zeta basis, and MP2 in that and a quadruple-zeta one, in PySCF (10 atoms): 158 s on 4 vCPUs (AMD EPYC).", "CCSD(T) in a triple-zeta basis, and MP2 in that and a quadruple-zeta one, in PySCF (10 atoms): 348 s on 8 vCPUs (AMD EPYC)."]}